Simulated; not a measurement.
{"property": "cleavage", "host": "CeO2", "host_structure": "fluorite-type", "plane": "(3 1 1)", "series": ["The cleavage of fluorite-type CeO2", "The cleavage of fluorite-type crystals on (3 1 1)"], "definition": "The work of separation is the energy to part the crystal at a cut, per unit area, and so is the sum of the two new faces' energies. The rigid one moves the two sides apart with no atom relaxed, and the traction is its slope with the opening. The cut is the one with the lowest relaxed work that was found in the plane's own cell, and the lowest work also counts any wider cell that was searched. Griffith's toughness is the stress intensity at which a sharp mode-I crack on this plane releases the lowest work, by anisotropic elasticity in plane strain. It is given as a range over the directions of the crack's front. It leaves out lattice trapping and plastic flow, so a ductile metal's real toughness is far higher. The z axis is the plane's normal, so a slab's upper face is (3 1 1).", "method": "r²SCAN in VASP 6.6.1 (a patched build), on 30 atoms that are 16.4 Å thick, in a cell of 3.85 × 6.66 Å at 73°, with about 12.5 Å of vacuum once they're apart. The learned potential PET-MAD ranked 5 cuts of the plane's own cell, and searched the lowest for other forms, in 74 relaxations from shakes and bursts of heat. It searched 2 doubled cells likewise, for reconstructions and stepped cuts, in 1496 more. r²SCAN then relaxed the starts that are listed, and every value and structure here is DFT's. No atom was added or removed, and a reconstruction of a longer period would be missed. Forms in which N or O pairs as in a molecule were left out, where there was any other. Proposed forms in which a layer peels off were left out, since in a metastable crystal they begin another phase. So were clean faces on which the search's heat or hard shakes had put an atom on another element's site, or sunk one metal below another, which takes diffusion. The slab's middle, with 8 of its atoms, was held as in the crystal. The rest was relaxed on 8 k-points, and the energy is on 20 k-points, with Gaussian smearing of 0.07 eV and, where its faces differ, a dipole correction. A relaxation had that only if the slab has a gap and its two vacuum levels differ by over 1 eV. The closed cell has the same points in the plane, and its cut was opened by lengthening its third vector. All values are from plane waves to 600 eV and the PAW datasets Ce_GW and O_GW_new. Stresses were corrected for the basis's Pulay stress. Moments, parallel on each face, were tried on the atoms that lose bonds, in the rigid cut and in any low slab with a gap under 0.6 eV. A magnetic state is given if it's over 4 meV lower, so where moments are just setting in, a traction can be too high by a few per cent of the peak. PBEsol and r²SCAN+rVV10 repeated the key energies, and the traction at r²SCAN's peak, as single points on its structures, strained to their own lattices, but for r²SCAN+rVV10, which is on r²SCAN's. HSE06 repeated the relaxed work on the unstrained structures and 8 k-points, with r²SCAN's change to the finer mesh added. The other functionals had the starting moments of r²SCAN's magnetic states, and tried no others. Bader's charges are from critic2. Neighbours are listed out to 2.87 Å, or to 1.22 times the nearest one's distance if that is more, and gaps are those on the k-mesh. There is no spin–orbit coupling, zero-point motion or temperature.", "known_errors": "On the cases calculated so far, the main method missed its check against published measurements, most of them taken from abstracts or at second hand: Griffith's toughness was off by 31% (0.18 MPa√m) at the median of 37 measured planes of brittle crystals, and too low in 25, and the order was right in 92% of the pairs whose measurements differ by over 30%. The plane of lowest toughness was one that is seen to cleave most readily in 36 of 47 crystals. In a sample of planes, a finer k-mesh or a thicker slab moved the work by under 1%, but by 3% where a face reconstructs deeply. Single points in a second code, our DFT code, on the same structures gave most works within 2%, and all within about 4%. With dispersion a slab still attracts its images: twice the vacuum raised such functionals' works by up to 0.013 J/m², which is 3% of a layered crystal's. A harder search of the wider cells was then added wherever a wider form competes, except in metallic elements, but such a plane may have a still lower one. The traction is that of the cut of the lowest rigid work, and on the learned potential another cut's peak is over 10% lower in 4% of planes.", "rigid_work_of_separation_J_per_m2": {"r2SCAN": 3.82, "PBEsol": 3.62, "r2SCAN+rVV10": 4.31}, "relaxed_work_of_separation_J_per_m2": {"r2SCAN": 2.74, "PBEsol": 2.64, "r2SCAN+rVV10": 3.24, "HSE06": 2.52}, "agreement_on_the_lowest_work": "The methods span 0.72 J/m², or 26% of their mean size.", "peak_traction_GPa": {"r2SCAN": 26.8, "PBEsol": 26.5, "r2SCAN+rVV10": 28.3}, "agreement_on_the_traction": "The methods span 1.8 GPa, or 7% of their mean size.", "opening_at_the_peak_r2SCAN_ang": 0.56, "Griffith_toughness_r2SCAN_MPa_sqrt_m": [0.78, 0.8], "stiffness_along_the_normal_r2SCAN_GPa": 315, "cut": {"bonds_broken_in_the_cell": "6 Ce–O of 2.36 Å, 9 O–O of 2.72 Å", "outermost_atoms": "1 O on both faces", "shape": "the sides interlock by 0.82 Å", "bonds_broken_per_nm2": 61.1, "rigid_work_per_broken_bond_r2SCAN_eV": 0.39}, "perfect_crystal_r2SCAN": {"space_group": "Fm-3m (225)", "conventional_cell_to_which_the_indices_refer": {"a_ang": 5.44}, "gap_eV": 2.16, "atoms": [{"element": "Ce", "neighbours_ang": "8 O at 2.356", "bader_charge_e": 2.39}, {"element": "O", "neighbours_ang": "4 Ce at 2.356, 6 O at 2.720", "bader_charge_e": -1.19}]}, "rigid_opening_r2SCAN": {"columns": ["opening_ang", "energy_J_per_m2", "traction_GPa", "gap_eV"], "rows": ["0 | 0.0 | 0.01 | 2.18", "0.15 | 0.12 | 14.7 | 2.09", "0.3 | 0.407 | 22.7 | 1.85", "0.45 | 0.779 | 26.2 | 1.61", "0.56 | 1.071 | 26.8 | 1.44", "0.6 | 1.178 | 26.7 | 1.38", "0.8 | 1.698 | 24.9 | 1.14", "1.05 | 2.268 | 20.6 | 0.94", "1.4 | 2.872 | 14.1 | 0.79", "1.9 | 3.383 | 6.99 | 0.69", "2.6 | 3.678 | 2.34 | 0.74", "3.6 | 3.796 | 0.5 | 0.85", "apart | 3.816 | – | 0.88"]}, "starts_on_the_coarser_mesh_r2SCAN": [{"start": "the rigid cut", "work_J_per_m2": 2.74, "ended": "as the one given"}, {"start": "the rigid cut", "cut": {"bonds_broken_in_the_cell": "6 Ce–O of 2.36 Å, 5 O–O of 2.72 Å", "outermost_atoms": "1 O on both faces", "gap_between_its_atomic_planes_ang": 0.82}, "work_J_per_m2": 3.32}, {"start": "the potential's lowest", "work_J_per_m2": 2.74, "ended": "before it had converged"}, {"start": "a shake of the best", "work_J_per_m2": 2.74, "ended": "before it had converged"}, {"start": "the potential's lowest", "cells": 2, "work_J_per_m2": 2.74}], "relaxed_slab_r2SCAN": {"slab_gap_eV": 1.71, "ionisation_energy_of_the_highest_filled_level_which_may_be_a_surface_state_eV": 6.96, "outermost_atoms_of_either_face": [{"element": "O", "depth_ang": 0.0, "moved_outwards_ang": -0.18, "moved_sideways_ang": 0.47, "neighbours_ang": "2 Ce at 2.179, 1 O at 2.561", "bader_charge_e": -1.12}, {"element": "Ce", "depth_ang": 0.96, "moved_outwards_ang": 0.08, "moved_sideways_ang": 0.23, "neighbours_ang": "2 O at 2.179, 1 O at 2.216, 1 O at 2.372, 2 O at 2.462", "bader_charge_e": 2.34}, {"element": "O", "depth_ang": 1.48, "moved_outwards_ang": -0.02, "moved_sideways_ang": 0.07, "neighbours_ang": "1 Ce at 2.216, 2 Ce at 2.347, 1 O at 2.718, 2 O at 2.747", "bader_charge_e": -1.19}, {"element": "O", "depth_ang": 2.44, "moved_outwards_ang": -0.16, "moved_sideways_ang": 0.1, "neighbours_ang": "1 Ce at 2.212, 1 Ce at 2.236, 2 Ce at 2.462, 1 O at 2.561, 1 O at 2.595, 4 O at 2.745", "bader_charge_e": -1.16}], "structure": {"cell_ang": [[3.847, 0.0, 0.0], [1.923, 6.379, 0.0], [0.0, 0.0, 29.7]], "atoms_ang": ["Ce 3.847 -6.034 7.395", "O 0.000 0.692 6.432", "O -1.923 6.282 8.868", "Ce 5.770 -8.666 9.170", "O 1.923 -1.810 7.913", "O 0.000 3.464 10.397", "Ce 7.693 -11.587 10.710", "O 3.847 -4.557 9.252", "O 1.923 0.628 11.895", "Ce 9.616 -14.503 12.407", "O 5.770 -7.562 11.225", "O 3.847 -2.320 13.631", "Ce 11.540 -17.397 14.041", "O 7.693 -10.438 12.811", "O 5.770 -5.219 15.271", "Ce 13.463 -20.296 15.681", "O 9.616 -13.338 14.451", "O 7.693 -8.119 16.911", "Ce 15.386 -23.190 17.315", "O 11.540 -16.237 16.091", "O 9.616 -10.995 18.497", "Ce 17.310 -26.106 19.012", "O 13.463 -19.185 17.827", "O 11.540 -14.000 20.470", "Ce 19.233 -29.027 20.552", "O 15.386 -22.020 19.325", "O 13.463 -16.747 21.809", "Ce 21.156 -31.659 22.327", "O 17.310 -24.839 20.854", "O 15.386 -19.248 23.290"]}}, "run_times": ["r²SCAN relaxation of the crystal, in VASP (3 atoms): 146 s on 16 vCPUs (AMD EPYC).", "a search of cuts and their faces on the learned potential PET-MAD (30 atoms): 340 s on 16 vCPUs (AMD EPYC).", "r²SCAN relaxation of a slab, in VASP, 5 runs (30 atoms): 4,466 to 8,820 s each on 16 vCPUs (AMD EPYC, Intel Xeon).", "r²SCAN relaxation of a slab, from a shake, in VASP (30 atoms): 6,149 s on 16 vCPUs (AMD EPYC).", "r²SCAN single point of a slab, in VASP, 5 runs (30 atoms): 994 to 9,291 s each on 16 vCPUs (AMD EPYC).", "r²SCAN single point of the closed cell, in VASP, 2 runs (30 atoms): 182 to 884 s each on 16 vCPUs (AMD EPYC).", "r²SCAN single point of a partly opened cut, in VASP, 11 runs (30 atoms): 697 to 5,124 s each on 16 vCPUs (AMD EPYC, Intel Xeon).", "PBEsol relaxation of the crystal, in VASP (3 atoms): 25 s on 16 vCPUs (AMD EPYC).", "PBEsol single point of the closed cell, in VASP (30 atoms): 417 s on 16 vCPUs (Intel Xeon).", "PBEsol single point of a slab, in VASP, 2 runs (30 atoms): 1,356 to 1,466 s each on 16 vCPUs (Intel Xeon).", "PBEsol single point of a partly opened cut, in VASP (30 atoms): 1,192 s on 16 vCPUs (AMD EPYC).", "r²SCAN+rVV10 single point of the closed cell, in VASP (30 atoms): 644 s on 16 vCPUs (AMD EPYC).", "r²SCAN+rVV10 single point of a slab, in VASP, 2 runs (30 atoms): 2,343 to 5,497 s each on 16 vCPUs (AMD EPYC, Intel Xeon).", "r²SCAN+rVV10 single point of a partly opened cut, in VASP (30 atoms): 3,828 s on 16 vCPUs (Intel Xeon).", "HSE06 single point of the closed cell, in VASP (30 atoms): 1,415 s on 32 vCPUs (Intel Xeon).", "HSE06 single point of a slab, in VASP (30 atoms): 2,522 s on 32 vCPUs (Intel Xeon).", "a search of faces in a wider cell on the learned potential PET-MAD, 4 runs (60 atoms): 1,233 to 3,073 s each on 16 vCPUs (Intel Xeon).", "r²SCAN relaxation of a slab, in VASP, 3 runs (60 atoms): 4,848 to 7,405 s each on 32 vCPUs (AMD EPYC).", "r²SCAN phonons and stiffness of the unstrained crystal, in VASP (24 atoms): 710 s on 32 vCPUs (AMD EPYC)."]}